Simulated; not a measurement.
{"material": "Fm-3m Ni(111) on P2₁/c As₂Se₃(010)", "family": "metals on semiconductors and insulators", "design": {"substrate": "As2Se3", "film": "Ni", "fit": 1}, "method": "Our DFT code. r²SCAN+rVV10 with PAW at 480 eV and a dipole correction, on two stoichiometric slabs that meet at one interface, in vacuum. A metal's slab is about 12 Å thick, and another's about 18 to 22 Å, or less in the densest crystals. The learned potential PET-MAD, with D3, thins the strained film, relaxes each slab's far face, and searches the placings of a few stored endings. It moves a magnetic metal, and some other magnets, only as a whole, and those thin as a usual metal does. For up to three pairs of endings, DFT then relaxes up to 6 Å on each side of the interface, with the rest of the film rigid, and the same atoms of each slab alone. The values are those of the pair with the highest work of separation less the cost of its two cuts, which is the potential's less what the bare slabs gain in DFT. Band edges are the unstrained bulk crystals' in HSE06, plus spin–orbit shifts from r²SCAN in VASP where an element is as heavy as Cu (in a magnet, only with Se, Br, Te or I). They are lined up by the atoms' potentials in each slab's middle, and followed to the interface along any field there. Where a metal's carriers enter r²SCAN's own bands, they are read just behind the relaxed atoms. The crystals were relaxed once beforehand in VASP's r²SCAN+rVV10, and PET-MAD ranked their faces.", "check_against_measurements": {"summary": "The barriers were compared with published measurements on 249 pairs, whatever face was measured and with a pair's two barriers related by its measured gap, and were 0.45 eV off for electrons and 0.53 for holes (root mean square), with the largest misses on wide gaps. Their differences between two substrates under one metal beat predicting none, though for electrons only narrowly without the gaps of over 5 eV, but those between two metals on one substrate didn't: they were 0.44 eV off against 0.38, though 70% of those measured at 0.2 eV or more had the right sign. The works were compared with those of 62 pairs, mostly from liquid drops on ceramics or glass and then raised by 28% (the median by which the solid metals' calculated surface energies exceed their liquids' measured surface tensions), and were 0.76 J/m² too high on average, most of all on nitrides, SiC and diamond, and their differences were worse than predicting none (1.04 against 0.54 J/m²). The dipole is unchecked. Where two metals' barriers were calculated to differ by 0.65 eV or more, the measured difference was typically a third of that, so a ranking of metals is the calculation's, and may not hold in real contacts. The 25 electron barriers that were calculated at 0.6 eV or less, with 1.5 eV or more for holes, were 0.5 eV too low on average. About a fifth of the library was added after this comparison: most of its magnets, ordered alloys and semimetals, every crystal of over 24 atoms, and those with Pr, Nd or a noble gas. Eleven electron barriers with those metals, seven of them Cr's, were then 0.77 eV off, or 0.43 without Cr on BN, which was 2.2 eV too low. Three more were stopped unfinished.", "properties": {"electron barrier": {"bar": "missed, with an error in a change of substrate of 0.63 eV, against a bar of 0.40 and 1.31 for predicting no change", "least_change_taken_as_resolved": "0.65 eV"}, "hole barrier": {"bar": "missed, with an error in a change of substrate of 0.80 eV, against a bar of 0.40 and 1.71 for predicting no change", "least_change_taken_as_resolved": "0.8 eV"}}, "failed": {"a barrier's change between two metals on one substrate": "an error of 0.44 eV, against a bar of 0.40 and 0.38 for predicting no change", "work of separation": "an error in a change of 1.04 J/m², against a bar of 0.45 and 0.54 for predicting no change"}}, "known_limit": "Against measurements of liquid metals on crystals with a gap, this method's works of separation did worse than predicting no change. They are those of ideal, clean faces, and can be many times the measured ones, above all on diamond, SiC and nitrides.", "no_result": "In the learned potential PET-MAD the two crystals' atoms mix at once, so the search found no abrupt interface.", "run_times": ["HSE06 band edges of a bulk crystal in our DFT code (20 atoms): 35 s on 16 vCPUs (AMD EPYC).", "r²SCAN+rVV10 potentials and edges of a bulk crystal in our DFT code (20 atoms): 7 s on 16 vCPUs (AMD EPYC)."]}